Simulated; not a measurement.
{"property": "energy of slip along a plane", "host": "IrSi", "host_structure": "MnP-type", "slip": "slip by [0 1 0] on (1 0 1)", "series": ["The slip by [0 1 0] on (1 0 1) in MnP-type crystals", "Slip in MnP-type IrSi"], "definition": "It's the generalised stacking-fault energy: the excess over the perfect crystal, for each unit of area, as the crystal above a plane slips on that below. Its highest value is the unstable fault energy, and isn't a dislocation's Peierls barrier. On the straight path the atoms and the cell relax only along the normal. Its second half mirrors its first. On the free path they also relax sideways, at right angles to the vector. No atom relaxes along the vector, and the plane keeps its smallest cell, so a lower route may exist. This slip was chosen for its wide gap and short vector, and needn't be one that the crystal uses. Where the plane has unlike gaps between its layers of atoms, the curve is for one of them, which the structure shows.", "method": "r²SCAN, with plane waves and PAW, in a leaning periodic cell of 40 atoms with no vacuum, and one slip plane in its 21 Å. The learned potential PET-MAD mapped 121 shifts, up to 1.1 Å to either side of the straight path, in each of 3 gaps between atomic planes, and chose the gap. Its lowest route gave the free path's starts. The plane waves faded out smoothly about a cutoff of 570 eV, with Gaussian smearing of 0.2 eV, and energies are taken to zero width. It was relaxed on 10×4×2 (generalised) k-points, and its energy is on 17×7×2 (generalised). The DFT code's search for lower electronic states ran on each final structure, on the coarser mesh, and included magnetic ones. PBEsol, RPBE and LDA repeated the highest points as single points on r²SCAN's structures, at 330, 330 and 330 eV. The structures were scaled by 0.998 for PBEsol, 1.010 for RPBE and 0.992 for LDA, which brings the pure host to that functional's own volume. There is no spin–orbit coupling, and no vibration or temperature. Neighbours are listed out to 2.93 Å, or to 1.22 times the nearest one's distance if that is more.", "known_errors": "The energy of slip hasn't been checked against measurements. Cells half as long again moved six curves' tops by 0.3% on average. A search on a wider grid, with about four times the points, found no lower unbroken path for any of 20 curves drawn at random.", "geometry_r2SCAN": {"vector_in_the_printed_cells_ang": [-3.259, 0.0, 0.0], "its_length_ang": 3.259, "gap_between_the_atomic_planes_ang": 1.693}, "straight_path": {"highest_energy_mJ_per_m2": {"r2SCAN": 1486, "PBEsol": 1466, "RPBE": 1305, "LDA": 1503}, "agreement": "The methods agree on the sign. They span 198, or 14% of their mean size.", "its_share_of_the_vector": 0.5, "steepest_slope_r2SCAN_GPa": 15.05, "curve_r2SCAN": {"share_of_the_vector": [0.083, 0.167, 0.25, 0.333, 0.417, 0.5], "energy_mJ_per_m2": [149, 498, 901, 1233, 1426, 1486], "restoring_stress_GPa": [10.22, 14.74, 14.26, 9.83, 4.5, 0.0], "expansion_along_the_normal_ang": [0.03, 0.1, 0.17, 0.22, 0.26, 0.27], "shortest_distance_across_the_plane_ang": ["Si–Ir 2.44", "Si–Ir 2.40", "Ir–Si 2.39", "Si–Ir 2.39", "Ir–Si 2.39", "Si–Ir 2.39"]}, "at_the_highest_point_r2SCAN": {"on_the_coarser_mesh_mJ_per_m2": 1496, "nearest_inequivalent_atoms": [{"element": "Si", "height_ang": -3.24, "neighbours_ang": "2 Ir at 2.406, 1 Ir at 2.440, 1 Ir at 2.519, 2 Ir at 2.547, 2 Si at 2.617", "bader_charge_e": 1.27}, {"element": "Si", "height_ang": -2.68, "neighbours_ang": "2 Ir at 2.378, 2 Ir at 2.450, 2 Ir at 2.575, 2 Si at 2.739", "bader_charge_e": 1.44}, {"element": "Si", "height_ang": -1.62, "neighbours_ang": "1 Ir at 2.422, 2 Ir at 2.453, 2 Ir at 2.543, 2 Si at 2.739", "bader_charge_e": 1.22}, {"element": "Si", "height_ang": -1.33, "neighbours_ang": "1 Ir at 2.373, 1 Ir at 2.388, 2 Ir at 2.427, 1 Ir at 2.457, 2 Si at 2.617", "bader_charge_e": 1.34}, {"element": "Ir", "height_ang": -1.0, "neighbours_ang": "2 Si at 2.378, 1 Si at 2.388, 1 Si at 2.422, 1 Si at 2.457, 1 Ir at 2.788, 1 Ir at 2.848", "bader_charge_e": -1.5}, {"element": "Ir", "height_ang": -0.94, "neighbours_ang": "2 Si at 2.427, 1 Si at 2.519, 2 Si at 2.543, 1 Ir at 2.685, 1 Ir at 2.843", "bader_charge_e": -1.2}], "cell_ang": [[3.259, 0.0, 0.0], [0.0, 8.363, 0.0], [-1.629, 1.624, 21.019]], "atoms_ang": ["Ir 0.815 6.884 0.856", "Ir 2.444 2.711 0.871", "Si 0.815 0.956 1.076", "Si 0.815 4.541 1.595", "Si 2.444 6.468 2.549", "Si 2.444 1.691 3.119", "Ir 0.815 8.298 3.315", "Ir 2.444 4.126 3.309", "Ir 0.815 2.191 5.039", "Ir 2.444 6.381 4.971", "Si 0.815 4.625 5.202", "Si 0.815 8.211 5.762", "Si 2.444 1.775 6.825", "Si 2.444 5.361 7.113", "Ir 0.815 3.605 7.506", "Ir 2.444 7.796 7.442", "Ir 2.444 5.860 9.449", "Ir 0.815 1.688 9.385", "Si 2.444 8.295 9.778", "Si 2.444 3.518 10.066", "Si 0.815 5.445 11.130", "Si 0.815 9.031 11.689", "Ir -0.815 7.275 11.920", "Ir 0.815 3.103 11.852", "Ir -0.815 1.167 13.582", "Ir 0.815 5.358 13.576", "Si -0.815 3.602 13.772", "Si -0.815 7.188 14.342", "Si 0.815 9.115 15.296", "Si 0.815 4.338 15.815", "Ir -0.815 2.582 16.020", "Ir 0.815 6.773 16.035", "Ir -0.815 4.837 17.725", "Ir 0.815 9.028 17.737", "Si -0.815 7.272 17.942", "Si -0.815 2.495 18.465", "Si 0.815 4.422 19.445", "Si 0.815 8.008 19.967", "Ir -0.815 6.252 20.172", "Ir 0.815 2.080 20.185"]}}, "free_path": {"highest_energy_mJ_per_m2": {"r2SCAN": 1055, "PBEsol": 1029, "RPBE": 915, "LDA": 1055}, "agreement": "The methods agree on the sign. They span 140, or 14% of their mean size.", "its_share_of_the_vector": 0.5, "curve_r2SCAN": {"share_of_the_vector": [0.083, 0.167, 0.25, 0.333, 0.417, 0.5, 0.583, 0.667, 0.75, 0.833, 0.917], "energy_mJ_per_m2": [146, 468, 794, 983, 1043, 1055, 1043, 983, 794, 468, 146], "restoring_stress_GPa": [9.81, 13.03, 10.21, 3.95, 0.96, 0.0, -0.96, -3.95, -10.21, -13.05, -9.81], "expansion_along_the_normal_ang": [0.03, 0.1, 0.17, 0.2, 0.21, 0.21, 0.21, 0.2, 0.17, 0.1, 0.03], "move_to_the_side_ang": [0.02, 0.08, 0.21, 0.38, 0.51, 0.55, 0.51, 0.38, 0.21, 0.08, 0.02], "shortest_distance_across_the_plane_ang": ["Ir–Si 2.44", "Ir–Si 2.41", "Si–Ir 2.38", "Ir–Si 2.36", "Ir–Si 2.34", "Si–Ir 2.33", "Ir–Si 2.34", "Ir–Si 2.36", "Si–Ir 2.38", "Ir–Si 2.41", "Ir–Si 2.44"]}, "at_the_highest_point_r2SCAN": {"on_the_coarser_mesh_mJ_per_m2": 1067, "nearest_inequivalent_atoms": [{"element": "Si", "height_ang": -3.21, "neighbours_ang": "1 Ir at 2.408, 2 Ir at 2.414, 2 Ir at 2.549, 1 Ir at 2.576, 2 Si at 2.587", "bader_charge_e": 1.26}, {"element": "Si", "height_ang": -2.66, "neighbours_ang": "2 Ir at 2.367, 1 Ir at 2.436, 1 Ir at 2.450, 2 Ir at 2.583, 2 Si at 2.774", "bader_charge_e": 1.45}, {"element": "Si", "height_ang": -1.55, "neighbours_ang": "1 Ir at 2.426, 2 Ir at 2.476, 2 Ir at 2.481, 2 Si at 2.774", "bader_charge_e": 1.29}, {"element": "Si", "height_ang": -1.33, "neighbours_ang": "1 Ir at 2.328, 1 Ir at 2.349, 2 Ir at 2.449, 1 Ir at 2.523, 2 Si at 2.587", "bader_charge_e": 1.31}, {"element": "Ir", "height_ang": -0.99, "neighbours_ang": "1 Si at 2.328, 2 Si at 2.367, 1 Si at 2.426, 1 Si at 2.523, 1 Ir at 2.829", "bader_charge_e": -1.6}, {"element": "Ir", "height_ang": -0.87, "neighbours_ang": "2 Si at 2.449, 2 Si at 2.476, 1 Si at 2.576, 1 Ir at 2.851, 1 Ir at 2.919, 2 Si at 2.979", "bader_charge_e": -1.16}], "cell_ang": [[3.259, 0.0, 0.0], [0.0, 8.363, 0.0], [-1.629, 1.07, 20.956]], "atoms_ang": ["Ir 0.815 6.950 0.934", "Ir 2.444 2.764 0.945", "Si 0.815 1.017 1.154", "Si 0.815 4.598 1.670", "Si 2.444 6.529 2.630", "Si 2.444 1.751 3.203", "Ir 0.815 8.361 3.394", "Ir 2.444 4.181 3.378", "Ir 0.815 2.262 5.110", "Ir 2.444 6.433 5.061", "Si 0.815 4.665 5.277", "Si 0.815 8.284 5.829", "Si 2.444 1.871 6.940", "Si 2.444 5.373 7.158", "Ir 0.815 3.605 7.625", "Ir 2.444 7.873 7.496", "Ir 2.444 5.350 9.485", "Ir 0.815 1.255 9.357", "Si 2.444 7.850 9.824", "Si 2.444 2.989 10.042", "Si 0.815 4.939 11.153", "Si 0.815 8.558 11.704", "Ir -0.815 6.790 11.920", "Ir 0.815 2.598 11.872", "Ir -0.815 9.041 13.604", "Ir 0.815 4.862 13.588", "Si -0.815 3.109 13.779", "Si -0.815 6.693 14.352", "Si 0.815 8.624 15.312", "Si 0.815 3.842 15.828", "Ir -0.815 2.096 16.036", "Ir 0.815 6.273 16.048", "Ir -0.815 4.345 17.743", "Ir 0.815 8.532 17.749", "Si -0.815 6.779 17.955", "Si -0.815 2.001 18.479", "Si 0.815 3.928 19.459", "Si 0.815 7.513 19.983", "Ir -0.815 5.760 20.189", "Ir 0.815 1.584 20.195"]}}, "perfect_crystal_r2SCAN": {"space_group": "Pnma (62)", "unstrained_cell_to_which_the_indices_refer": {"a_ang": 5.54, "b_ang": 3.259, "c_ang": 6.265, "alpha": 90.0, "beta": 90.0, "gamma": 90.0}, "bulk_modulus_at_fixed_shape_and_sites_GPa": 261, "atoms": [{"element": "Ir", "neighbours_ang": "2 Si at 2.404, 1 Si at 2.444, 1 Si at 2.456, 2 Si at 2.556, 2 Ir at 2.826", "bader_charge_e": -1.32}, {"element": "Si", "neighbours_ang": "2 Ir at 2.404, 1 Ir at 2.444, 1 Ir at 2.456, 2 Ir at 2.556, 2 Si at 2.707", "bader_charge_e": 1.32}]}, "run_times": ["r²SCAN relaxation of the perfect crystal, in the DFT code (8 atoms): 348 s on 8 vCPUs (AMD EPYC).", "a search of paths of slip on the learned potential PET-MAD (24 atoms): 60 s on 16 vCPUs (AMD EPYC).", "r²SCAN single points of the perfect crystal, in the DFT code (40 atoms): 663 s on 8 vCPUs (AMD EPYC).", "r²SCAN relaxations and single points along a slip, in the DFT code, 18 runs (40 atoms): 698 to 1,097 s each on 16 vCPUs (AMD EPYC).", "PBEsol search for the perfect crystal's volume, in the DFT code (8 atoms): 22 s on 8 vCPUs (AMD EPYC).", "PBEsol single points on r²SCAN's structures, in the DFT code (40 atoms): 176 s on 16 vCPUs (AMD EPYC).", "RPBE search for the perfect crystal's volume, in the DFT code (8 atoms): 28 s on 8 vCPUs (AMD EPYC).", "RPBE single points on r²SCAN's structures, in the DFT code (40 atoms): 295 s on 16 vCPUs (AMD EPYC).", "LDA search for the perfect crystal's volume, in the DFT code (8 atoms): 22 s on 8 vCPUs (AMD EPYC).", "LDA single points on r²SCAN's structures, in the DFT code (40 atoms): 183 s on 16 vCPUs (AMD EPYC)."]}